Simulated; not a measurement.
{"material": "P2₁2₁2₁ BaSiO₃(001) on I4₁/amd NbBO₄(110)", "family": "junctions of semiconductors and insulators", "design": {"substrate": "NbBO4", "film": "BaSiO3", "fit": 1}, "method": "One abrupt interface between two stoichiometric slabs in vacuum, at 0 K, with the film strained to the substrate. Indices are on the axes of each space group's standard setting. Each crystal was relaxed beforehand in r²SCAN+rVV10 in VASP. The learned potential PET-MAD ranked its faces and endings, and with D3 chose the arrangement, and but for magnetic metals and some other magnets set the film's thinning and inner displacements and each slab's far face, which DFT holds as they are. r²SCAN+rVV10 in our DFT code (PAW, 480 eV, dipole correction) relaxed up to 6 Å on each side of the interface, and the same atoms of each slab alone, for up to three pairs of endings. The values are those of the pair with the highest work of separation less the cost of its two cuts, which is the potential's less what the bare slabs gain in DFT. Band edges are those of the unstrained bulk crystals in HSE06, plus any spin–orbit shift from r²SCAN in VASP, lined up by the atoms' potentials in each slab's middle, and followed to the interface along any field there.", "check_against_measurements": {"summary": "The valence offsets were compared with published measurements on 103 pairs, whatever face was measured, and the conduction offsets on 40, many of them derived from measured gaps. They were 0.91 and 0.93 eV off (root mean square). Half of the valence offsets were within 0.38 eV, but 19 missed by over 1 eV, and the worst by 3.9 eV. Sorted afterwards, those with a face that is said to be made neutral by a partly filled plane, or with a warning of a field, did no better than predicting no change, and those with a gap of over 6 eV were about 1.2 eV off. The work and the dipole are unchecked. About a fifth of the library was added after this comparison: most of its magnets, ordered alloys and semimetals, every crystal of over 24 atoms, and those with Pr, Nd or a noble gas.", "properties": {"valence offset": {"bar": "missed, with a mean error in a change of 0.92 eV, against a bar of 0.35 and 1.76 for predicting no change", "least_change_taken_as_resolved": "0.95 eV"}, "conduction offset": {"bar": "missed, with a mean error in a change of 0.70 eV, against a bar of 0.35 and 1.42 for predicting no change", "least_change_taken_as_resolved": "0.95 eV"}}}, "warnings": ["Nothing tests how far the two crystals would react in time, or whether this interface could be grown. Other faces, endings or oxygen contents can give very different values."], "caution": "Some of these results are doubtful; see the notes after them.", "substrate": {"formula": "NbBO4", "space_group": "I4_1/amd", "lattice_lengths_A": [6.216, 6.216, 5.482], "face": "(110)", "cells_in_the_ending": 1, "outer_planes_before_relaxing": "O₂, NbB at 0.8 Å, O₂ at 1.6 Å, O₂ at 2.2 Å", "on_the_relaxed_bare_face": "each element's outermost atom lies at a depth of 0.0 Å for O, 0.7 Å for B and 1.3 Å for Nb", "hse06_gap_eV": 4.3, "r2scan_rvv10_gap_without_spin_orbit_coupling_eV": 3.18, "spin_orbit_coupling_included": true, "bare_ionisation_energy_eV": 9.12, "bare_electron_affinity_eV": 4.81}, "film": {"formula": "BaSiO3", "space_group": "P2_12_12_1", "lattice_lengths_A": [4.569, 5.577, 12.419], "face": "(001)", "cells_in_the_ending": 1, "outer_planes_before_relaxing": "O, Ba at 0.3 Å, SiO at 1.0 Å, O at 1.5 Å", "on_the_relaxed_bare_face": "each element's outermost atom lies at a depth of 0.0 Å for O, 0.3 Å for Ba and 1.1 Å for Si", "note": "The lattice lengths are the unstrained crystal's, and the bare levels the strained film's.", "hse06_gap_eV": 6.46, "r2scan_rvv10_gap_without_spin_orbit_coupling_eV": 5.34, "spin_orbit_coupling_included": true, "bare_ionisation_energy_eV": 6.19, "bare_electron_affinity_eV": -0.27}, "fit": "2 cells of BaSiO₃(001) on 2 of NbBO₄(110), with [010] along [001], in 48.2 Å² and 156 atoms; the film is strained by −1.7% and −3.8% in the plane and +2.5% along its normal", "values": {"valence_offset_eV": 0.91, "conduction_offset_eV": 3.07, "work_of_separation_J_per_m2": 0.52, "shortest_distance_across_A": 2.04, "interface_dipole_eV": -2.01, "alignment": "staggered (type II), with the lower conduction edge in NbBO₄ and the higher valence edge in BaSiO₃"}, "standard_errors": {}, "definitions": {"valence_offset_eV": "The film's valence edge less the substrate's.", "conduction_offset_eV": "The film's conduction edge less the substrate's.", "work_of_separation_J_per_m2": "The energy to part the interface into two relaxed slabs, with the film still strained.", "shortest_distance_across_A": "The shortest distance between an atom of the substrate and one of the film.", "interface_dipole_eV": "How far joining raises the film's levels against the substrate's, from where a common vacuum level puts them."}, "search": ["the learned potential PET-MAD, with D3's dispersion, relaxed 32 placings, and has a work of separation of 0.53 J/m² for this one", "NbBO₄ ends, before relaxing and in one cell of its face, in O₂, NbB at 0.8 Å, O₂ at 1.6 Å, O₂ at 2.2 Å", "BaSiO₃ ends, before relaxing and in one cell of its face, in O, Ba at 0.3 Å, SiO at 1.0 Å, O at 1.5 Å", "BaSiO₃ is chiral, and the search may have laid it in either hand"], "other_endings": [], "bonding": "shortest distance across 2.04 Å (O–Nb, the film's atom first); contacts within 1.17 times their covalent radii and 0.7 Å of both atoms' shortest: O–Nb 2.1 per nm² at 2.04 Å, Ba–O 6.2 per nm² at 2.69–2.86 Å, Ba–B 2.1 per nm² at 3.43 Å", "structure": {"cell_A": [[2.901, 4.652, 0.0], [-7.459, 4.652, 0.0], [0.0, 0.0, 50.4]], "symbols": "O O Nb B O O O O Nb B O O O O Nb B O O O O Nb B O O O O Nb B O O O O Nb B O O O O Nb B O O O O Nb B O O O O Nb B O O O O Nb B O O O O Nb B O O O O Nb B O O O O Nb B O O O O Nb B O O O O Nb B O O O O Nb B O O O Ba O Si O O Si O Ba O O Ba O Si O O Si O Ba O O Ba O Si O O Si O Ba O O Ba O Si O O Si O Ba O O Ba O Si O O Si O Ba O O Ba O Si O O Si O Ba O", "substrate_atoms": 96, "positions_from_the_learned_potential_A": [[-3.56, 5.7, 7.29], [-0.98, 3.6, 7.28], [0.31, 4.65, 8.26], [-3.42, 6.98, 8.03], [-4.66, 6.71, 8.9], [0.09, 2.6, 8.91], [-6.27, 5.02, 9.61], [1.71, 4.28, 9.62], [1.45, 2.33, 10.37], [-0.0, 0.0, 10.41], [-0.15, 1.22, 11.18], [-4.4, 8.08, 11.17], [0.47, 3.43, 11.79], [-5.03, 5.88, 11.79], [-3.42, 6.98, 12.57], [0.31, 4.65, 12.57], [-0.86, 4.25, 13.36], [-3.7, 5.05, 13.36], [-4.84, 7.38, 13.99], [0.28, 1.93, 13.99], [-4.56, 9.3, 14.77], [1.45, 2.33, 14.77], [1.29, 3.55, 15.56], [-5.85, 5.75, 15.56], [-3.26, 5.75, 16.18], [-1.3, 3.55, 16.18], [0.31, 4.65, 16.97], [-3.42, 6.98, 16.97], [-4.59, 6.58, 17.76], [0.03, 2.72, 17.76], [-6.29, 5.05, 18.38], [1.73, 4.25, 18.38], [-6.01, 6.98, 19.17], [-4.56, 9.3, 19.17], [-0.15, 1.21, 19.97], [-4.39, 8.08, 19.93], [0.51, 3.39, 20.62], [-5.03, 5.9, 20.57], [-3.44, 7.05, 21.37], [0.34, 4.63, 21.35], [-0.9, 4.26, 22.07], [-3.74, 5.08, 22.16], [-4.81, 7.38, 22.8], [0.19, 2.01, 22.92], [-0.08, 0.06, 23.68], [-5.95, 6.89, 23.67], [1.54, 3.37, 24.56], [-5.83, 5.57, 24.27], [-1.28, 1.04, 7.29], [-3.26, 8.26, 7.28], [-4.87, 4.65, 8.26], [-1.14, 2.32, 8.03], [-2.38, 2.06, 8.9], [-2.19, 7.25, 8.91], [-1.09, 5.02, 9.61], [-3.47, 4.28, 9.62], [-3.73, 2.33, 10.37], [-2.28, 4.65, 10.41], [-2.43, 5.87, 11.18], [-2.12, 3.43, 11.17], [-4.71, 3.43, 11.79], [0.15, 5.88, 11.79], [-1.14, 2.33, 12.57], [-4.87, 4.65, 12.57], [-6.04, 4.25, 13.36], [1.48, 5.05, 13.36], [-2.56, 2.72, 13.99], [-2.0, 6.58, 13.99], [-2.28, 4.65, 14.77], [-0.83, 6.98, 14.77], [-3.89, 3.55, 15.56], [-0.67, 5.75, 15.56], [-0.98, 1.1, 16.18], [-3.58, 8.21, 16.18], [-4.87, 4.65, 16.97], [-1.14, 2.33, 16.97], [-2.31, 1.93, 17.76], [-2.25, 7.38, 17.76], [-1.11, 5.05, 18.38], [-3.45, 4.25, 18.38], [-0.83, 6.98, 19.17], [-2.28, 4.65, 19.17], [-2.42, 5.88, 19.98], [-2.11, 3.41, 19.94], [-4.71, 3.45, 20.59], [0.2, 5.83, 20.55], [-1.12, 2.28, 21.37], [-4.94, 4.68, 21.35], [-6.13, 4.32, 22.09], [1.46, 5.03, 22.23], [-2.57, 2.63, 22.73], [-2.12, 6.75, 22.91], [-2.3, 4.64, 23.36], [-0.82, 6.96, 23.65], [-3.49, 3.6, 24.45], [-0.89, 5.63, 24.32], [-5.36, 4.55, 43.12], [-2.72, 4.74, 42.83], [-3.84, 6.97, 42.21], [-3.28, 8.45, 41.99], [-3.8, 2.38, 41.61], [-5.46, 3.88, 40.48], [-4.01, 3.14, 40.15], [-2.93, 4.31, 40.0], [-4.17, 6.56, 39.25], [-1.34, 6.82, 38.91], [-4.62, 5.59, 36.82], [-3.61, 2.99, 36.5], [-3.3, 7.77, 35.83], [-3.85, 6.29, 35.6], [-2.54, 5.35, 35.23], [-4.61, 6.17, 34.13], [-2.31, 4.61, 33.75], [-3.38, 3.44, 33.53], [-2.97, 8.16, 32.86], [-2.04, 5.61, 32.54], [-6.61, 4.42, 30.33], [-2.38, 4.78, 30.02], [-3.68, 6.75, 29.07], [-3.48, 8.33, 28.93], [-3.52, 2.35, 29.21], [-4.97, 4.15, 28.25], [-3.85, 3.03, 27.71], [-2.64, 4.0, 27.32], [-4.09, 6.09, 26.46], [-1.56, 6.61, 26.75], [-1.63, 2.23, 43.12], [1.01, 2.41, 42.83], [-0.11, 4.64, 42.21], [0.45, 6.12, 41.99], [-0.07, 0.05, 41.61], [-1.73, 1.55, 40.48], [-0.28, 0.81, 40.15], [0.8, 1.98, 40.0], [-0.44, 4.24, 39.25], [2.39, 4.49, 38.91], [-0.89, 3.26, 36.82], [0.12, 0.67, 36.5], [0.43, 5.44, 35.83], [-0.12, 3.97, 35.6], [1.19, 3.02, 35.23], [-0.88, 3.85, 34.13], [1.42, 2.28, 33.75], [0.35, 1.12, 33.53], [0.76, 5.84, 32.86], [1.69, 3.29, 32.54], [-1.33, 2.11, 30.53], [1.27, 2.35, 30.14], [0.16, 4.59, 29.64], [-2.17, 1.4, 29.39], [-4.52, 8.75, 27.66], [-1.53, 1.45, 27.86], [-0.19, 0.94, 27.04], [0.97, 1.96, 27.36], [-0.24, 4.26, 26.54], [-0.65, 0.86, 25.47]], "relaxed_positions_A": [[-3.56, 5.7, 7.29], [-0.98, 3.6, 7.28], [0.31, 4.65, 8.26], [-3.42, 6.98, 8.03], [-4.66, 6.71, 8.9], [0.09, 2.6, 8.91], [-6.27, 5.02, 9.61], [1.71, 4.28, 9.62], [1.45, 2.33, 10.37], [-0.0, 0.0, 10.41], [-0.15, 1.22, 11.18], [-4.4, 8.08, 11.17], [0.47, 3.43, 11.79], [-5.03, 5.88, 11.79], [-3.42, 6.98, 12.57], [0.31, 4.65, 12.57], [-0.86, 4.25, 13.36], [-3.7, 5.05, 13.36], [-4.84, 7.38, 13.99], [0.28, 1.93, 13.99], [-4.56, 9.3, 14.77], [1.45, 2.33, 14.77], [1.29, 3.55, 15.56], [-5.85, 5.75, 15.56], [-3.26, 5.75, 16.18], [-1.3, 3.55, 16.18], [0.31, 4.65, 16.97], [-3.42, 6.98, 16.97], [-4.59, 6.58, 17.76], [0.03, 2.72, 17.76], [-6.29, 5.05, 18.38], [1.73, 4.25, 18.38], [-6.01, 6.98, 19.17], [-4.56, 9.3, 19.17], [-0.15, 1.21, 19.97], [-4.4, 8.07, 19.93], [0.51, 3.4, 20.61], [-5.03, 5.9, 20.57], [-3.44, 7.04, 21.37], [0.33, 4.64, 21.35], [-0.9, 4.25, 22.07], [-3.74, 5.09, 22.16], [-4.8, 7.37, 22.82], [0.19, 2.01, 22.91], [-0.09, 0.05, 23.68], [-5.96, 6.88, 23.67], [1.54, 3.36, 24.57], [-5.86, 5.56, 24.28], [-1.28, 1.04, 7.29], [-3.26, 8.26, 7.28], [-4.87, 4.65, 8.26], [-1.14, 2.32, 8.03], [-2.38, 2.06, 8.9], [-2.19, 7.25, 8.91], [-1.09, 5.02, 9.61], [-3.47, 4.28, 9.62], [-3.73, 2.33, 10.37], [-2.28, 4.65, 10.41], [-2.43, 5.87, 11.18], [-2.12, 3.43, 11.17], [-4.71, 3.43, 11.79], [0.15, 5.88, 11.79], [-1.14, 2.33, 12.57], [-4.87, 4.65, 12.57], [-6.04, 4.25, 13.36], [1.48, 5.05, 13.36], [-2.56, 2.72, 13.99], [-2.0, 6.58, 13.99], [-2.28, 4.65, 14.77], [-0.83, 6.98, 14.77], [-3.89, 3.55, 15.56], [-0.67, 5.75, 15.56], [-0.98, 1.1, 16.18], [-3.58, 8.21, 16.18], [-4.87, 4.65, 16.97], [-1.14, 2.33, 16.97], [-2.31, 1.93, 17.76], [-2.25, 7.38, 17.76], [-1.11, 5.05, 18.38], [-3.45, 4.25, 18.38], [-0.83, 6.98, 19.17], [-2.28, 4.65, 19.17], [-2.42, 5.88, 19.98], [-2.12, 3.41, 19.94], [-4.71, 3.44, 20.6], [0.2, 5.84, 20.56], [-1.12, 2.29, 21.37], [-4.94, 4.68, 21.36], [-6.12, 4.31, 22.09], [1.45, 5.03, 22.23], [-2.56, 2.63, 22.74], [-2.11, 6.73, 22.91], [-2.3, 4.64, 23.37], [-0.82, 6.96, 23.66], [-3.52, 3.59, 24.44], [-0.88, 5.61, 24.32], [-5.4, 4.59, 43.12], [-2.76, 4.77, 42.83], [-3.88, 7.01, 42.21], [-3.31, 8.48, 41.99], [-3.84, 2.42, 41.61], [-5.49, 3.92, 40.47], [-4.05, 3.18, 40.15], [-2.96, 4.35, 40.0], [-4.21, 6.6, 39.25], [-1.38, 6.85, 38.9], [-4.66, 5.63, 36.82], [-3.65, 3.03, 36.5], [-3.33, 7.81, 35.83], [-3.89, 6.33, 35.6], [-2.58, 5.38, 35.22], [-4.65, 6.21, 34.12], [-2.35, 4.65, 33.75], [-3.41, 3.48, 33.53], [-3.0, 8.2, 32.86], [-2.07, 5.65, 32.54], [-6.61, 4.46, 30.32], [-2.4, 4.81, 30.03], [-3.7, 6.79, 29.06], [-3.5, 8.37, 28.93], [-3.55, 2.39, 29.2], [-5.0, 4.19, 28.22], [-3.88, 3.08, 27.7], [-2.67, 4.05, 27.31], [-4.12, 6.14, 26.46], [-1.58, 6.65, 26.72], [-1.67, 2.26, 43.12], [0.97, 2.45, 42.83], [-0.15, 4.68, 42.21], [0.42, 6.16, 41.99], [-0.11, 0.09, 41.61], [-1.76, 1.59, 40.47], [-0.32, 0.85, 40.15], [0.77, 2.02, 40.0], [-0.48, 4.27, 39.25], [2.35, 4.53, 38.9], [-0.93, 3.3, 36.82], [0.08, 0.71, 36.5], [0.4, 5.48, 35.83], [-0.16, 4.0, 35.6], [1.15, 3.06, 35.22], [-0.92, 3.89, 34.12], [1.38, 2.32, 33.75], [0.32, 1.15, 33.53], [0.73, 5.88, 32.86], [1.65, 3.33, 32.54], [-1.35, 2.15, 30.51], [1.24, 2.39, 30.15], [0.14, 4.62, 29.6], [-2.2, 1.45, 29.37], [-4.56, 8.77, 27.66], [-1.55, 1.5, 27.84], [-0.21, 0.97, 27.03], [0.95, 1.98, 27.36], [-0.25, 4.28, 26.57], [-0.67, 0.86, 25.46]], "largest_force_eV_per_A": 0.076}, "notes_on_the_results": {"warnings": ["In the slab of BaSiO₃, the elements' potentials have shifted from the bulk's by amounts that differ by 0.29 eV, and their mean places its edges.", "The joined cell has rearranged, moving an atom of O in BaSiO₃ by 1.4 Å, and another search could end elsewhere."]}, "run_times": ["structure search with the learned potential PET-MAD and D3 (156 atoms): 451 s on 16 vCPUs (AMD EPYC).", "r²SCAN+rVV10 potentials and edges of a bulk crystal in our DFT code, 2 runs (12 to 20 atoms): 6 to 14 s each on 16 vCPUs (AMD EPYC).", "HSE06 band edges of a bulk crystal in our DFT code, 2 runs (12 to 20 atoms): 11 to 12 s each on 16 vCPUs (AMD EPYC).", "r²SCAN+rVV10 relaxation of a slab in our DFT code, 3 runs (60 to 156 atoms): 32 to 351 s each on 16 vCPUs (AMD EPYC, Intel Xeon).", "r²SCAN+rVV10 single point of a slab in our DFT code, 3 runs (60 to 156 atoms): 25 to 376 s each on 16 vCPUs (AMD EPYC, Intel Xeon)."]}